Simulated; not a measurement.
{"material": "R-3m Ba₃Nb₂O₈(0001) on Imma Zn₂SnO₄(101) [spinel (111)]", "family": "junctions of semiconductors and insulators", "design": {"substrate": "Zn2SnO4", "film": "Ba3Nb2O8", "fit": 1}, "method": "One abrupt interface between two stoichiometric slabs in vacuum, at 0 K, with the film strained to the substrate. Indices are on the axes of each space group's standard setting. Each crystal was relaxed beforehand in r²SCAN+rVV10 in VASP. The learned potential PET-MAD ranked its faces and endings, and with D3 chose the arrangement, and but for magnetic metals and some other magnets set the film's thinning and inner displacements and each slab's far face, which DFT holds as they are. r²SCAN+rVV10 in our DFT code (PAW, 480 eV, dipole correction) relaxed up to 6 Å on each side of the interface, and the same atoms of each slab alone, for up to three pairs of endings. The values are those of the pair with the highest work of separation less the cost of its two cuts, which is the potential's less what the bare slabs gain in DFT. Band edges are those of the unstrained bulk crystals in HSE06, plus any spin–orbit shift from r²SCAN in VASP, lined up by the atoms' potentials in each slab's middle, and followed to the interface along any field there.", "check_against_measurements": {"summary": "The valence offsets were compared with published measurements on 103 pairs, whatever face was measured, and the conduction offsets on 40, many of them derived from measured gaps. They were 0.91 and 0.93 eV off (root mean square). Half of the valence offsets were within 0.38 eV, but 19 missed by over 1 eV, and the worst by 3.9 eV. Sorted afterwards, those with a face that is said to be made neutral by a partly filled plane, or with a warning of a field, did no better than predicting no change, and those with a gap of over 6 eV were about 1.2 eV off. The work and the dipole are unchecked. About a fifth of the library was added after this comparison: most of its magnets, ordered alloys and semimetals, every crystal of over 24 atoms, and those with Pr, Nd or a noble gas.", "properties": {"valence offset": {"bar": "missed, with a mean error in a change of 0.92 eV, against a bar of 0.35 and 1.76 for predicting no change", "least_change_taken_as_resolved": "0.95 eV"}, "conduction offset": {"bar": "missed, with a mean error in a change of 0.70 eV, against a bar of 0.35 and 1.42 for predicting no change", "least_change_taken_as_resolved": "0.95 eV"}}}, "known_limit": "Our DFT code often warns that a k-mesh, which is shifted off Γ, lacks the crystal's symmetry. For 107 bulk crystals with that warning, the HSE06 gaps were within 0.1 eV of VASP's. Its effect on the slabs is untested.", "warnings": ["Zn₂SnO₄ is a small ordered cell, which stands for a crystal whose mixed atoms are usually disordered. Its gap and band edges may differ from a random one's by a few tenths of an eV.", "Nothing tests how far the two crystals would react in time, or whether this interface could be grown. Other faces, endings or oxygen contents can give very different values."], "caution": "Some of these results are doubtful; see the notes after them.", "substrate": {"formula": "Zn2SnO4", "space_group": "Imma", "lattice_lengths_A": [5.984, 6.236, 8.66], "face": "(101)", "cells_in_the_ending": 2, "outer_planes_before_relaxing": "Zn, Zn₂ at 0.7 Å, O₈ at 1.3 Å, Zn₂Sn₄ at 2.5 Å", "on_the_relaxed_bare_face": "each element's outermost atom lies at a depth of 0.0 Å for Zn, 0.9 Å for O and 2.1 Å for Sn", "hse06_gap_eV": 2.82, "r2scan_rvv10_gap_without_spin_orbit_coupling_eV": 1.53, "spin_orbit_coupling_included": true, "bare_ionisation_energy_eV": 6.17, "bare_electron_affinity_eV": 3.35}, "film": {"formula": "Ba3Nb2O8", "space_group": "R-3m", "lattice_lengths_A": [6.006, 6.006, 21.349], "face": "(0001)", "cells_in_the_ending": 1, "outer_planes_before_relaxing": "Ba, O₃ at 0.7 Å, Nb at 1.3 Å, O at 2.6 Å", "on_the_relaxed_bare_face": "each element's outermost atom lies at a depth of 0.0 Å for Ba, 0.4 Å for O and 1.2 Å for Nb", "note": "The lattice lengths are the unstrained crystal's, and the bare levels the strained film's.", "hse06_gap_eV": 6.19, "r2scan_rvv10_gap_without_spin_orbit_coupling_eV": 5.24, "spin_orbit_coupling_included": true, "bare_ionisation_energy_eV": 5.56, "bare_electron_affinity_eV": -0.63}, "fit": "2 cells of Ba₃Nb₂O₈(0001) on 2 of Zn₂SnO₄(101), with [1-210] along [1-1-1], in 65.6 Å² and 218 atoms; the film is strained by +3.8% and +1.2% in the plane and −1.5% along its normal", "values": {"valence_offset_eV": -1.57, "conduction_offset_eV": 1.8, "work_of_separation_J_per_m2": 1.8, "shortest_distance_across_A": 1.91, "interface_dipole_eV": -2.18, "alignment": "straddling (type I), with the lower conduction edge in Zn₂SnO₄ and the higher valence edge in Zn₂SnO₄"}, "standard_errors": {}, "definitions": {"valence_offset_eV": "The film's valence edge less the substrate's.", "conduction_offset_eV": "The film's conduction edge less the substrate's.", "work_of_separation_J_per_m2": "The energy to part the interface into two relaxed slabs, with the film still strained.", "shortest_distance_across_A": "The shortest distance between an atom of the substrate and one of the film.", "interface_dipole_eV": "How far joining raises the film's levels against the substrate's, from where a common vacuum level puts them."}, "search": ["the learned potential PET-MAD, with D3's dispersion, relaxed 32 placings, and has a work of separation of 1.76 J/m² for this one", "Zn₂SnO₄(101) is made neutral by a partly filled outer plane, and ends, before relaxing and in 2 cells of its face, in Zn, Zn₂ at 0.7 Å, O₈ at 1.3 Å, Zn₂Sn₄ at 2.5 Å", "Ba₃Nb₂O₈ ends, before relaxing and in one cell of its face, in Ba, O₃ at 0.7 Å, Nb at 1.3 Å, O at 2.6 Å", "Zn₂SnO₄'s indices are on its ordered cell's axes, and its (101) is the (111) face of its parent spinel"], "other_endings": [], "bonding": "shortest distance across 1.91 Å (O–Zn, the film's atom first); contacts within 1.17 times their covalent radii and 0.7 Å of both atoms' shortest: O–Zn 6.1 per nm² at 1.91–2.12 Å, Ba–O 9.1 per nm² at 2.57–2.90 Å", "structure": {"cell_A": [[-2.939, 5.365, 0.0], [-9.296, -5.365, 0.0], [0.0, 0.0, 60.48]], "symbols": "Zn Zn Zn O O O O O O O O Zn Sn Sn Zn Sn Sn O O O O O O O O Zn Zn Zn Zn Zn Zn O O O O O O O O Zn Sn Sn Zn Sn Sn O O O O O O O O Zn Zn Zn Zn Zn Zn O O O O O O O O Zn Sn Sn Zn Sn Sn O O O O O O O O Zn Zn Zn Zn Zn Zn O O O O O O O O Zn Sn Sn Zn Sn Sn O O O O O O O O Zn Zn Zn Zn Zn Zn O O O O O O O O Zn Sn Sn Zn Sn Sn O O O O O O O O Zn Zn Zn Ba O O O Nb O Ba O Nb O O O Ba Ba O O O Nb O Ba O Nb O O O Ba Ba O O O Nb O Ba O Nb O O O Ba Ba O O O Nb O Ba O Nb O O O Ba Ba O O O Nb O Ba O Nb O O O Ba Ba O O O Nb O Ba O Nb O O O Ba", "substrate_atoms": 140, "positions_from_the_learned_potential_A": [[-8.64, -0.34, 7.94], [-8.95, -3.84, 8.77], [-5.72, 1.66, 8.75], [-1.22, 0.62, 9.0], [-8.89, -1.94, 8.86], [-7.39, 0.72, 8.82], [-5.74, 3.48, 8.94], [-10.18, 0.59, 8.83], [-4.17, 0.65, 8.96], [-2.55, 3.33, 9.03], [-5.85, -1.99, 9.09], [-7.27, -1.12, 10.28], [-8.78, 1.63, 10.11], [-10.42, -1.15, 10.13], [-4.16, 4.21, 9.92], [-2.67, 1.54, 10.04], [-4.25, -1.08, 10.03], [-8.86, -0.19, 11.17], [-2.79, -0.18, 11.24], [-10.46, -2.86, 11.28], [-7.3, 2.49, 11.27], [-7.28, -2.9, 11.3], [-11.84, -0.32, 11.29], [-4.04, 2.52, 11.25], [-5.73, -0.32, 11.31], [-8.88, -3.86, 11.92], [-5.61, 1.56, 11.89], [-5.78, -1.98, 12.57], [-2.7, 3.38, 12.53], [-8.97, -0.12, 13.26], [-2.85, -0.12, 13.26], [-10.57, -1.11, 13.87], [-8.87, 1.76, 13.87], [-4.45, -1.11, 13.87], [-2.76, 1.76, 13.87], [-7.32, -1.1, 13.87], [-4.14, 4.26, 13.87], [-8.91, -3.78, 13.88], [-5.74, 1.59, 13.88], [-7.31, 2.52, 15.03], [-5.84, -0.16, 15.03], [-7.43, -2.85, 15.03], [-10.49, -2.85, 15.03], [-11.96, -0.16, 15.03], [-4.25, 2.52, 15.03], [-5.95, -1.91, 16.17], [-2.77, 3.45, 16.17], [-10.48, 0.78, 16.18], [-4.37, 0.78, 16.18], [-7.23, 0.78, 16.18], [-8.93, -2.08, 16.18], [-1.11, 0.78, 16.18], [-5.75, 3.28, 16.18], [-8.84, -0.2, 16.79], [-2.72, -0.2, 16.79], [-5.85, 1.65, 17.49], [-9.03, -3.71, 17.49], [-6.04, -1.86, 18.18], [-2.86, 3.51, 18.18], [-7.64, -2.84, 18.79], [-5.95, 0.02, 18.79], [-4.47, 2.52, 18.79], [-12.06, 0.02, 18.79], [-7.33, 2.53, 18.79], [-10.51, -2.84, 18.79], [-8.93, -0.15, 18.8], [-2.81, -0.15, 18.8], [-4.38, 0.79, 19.95], [-5.85, 3.47, 19.95], [-7.44, 0.79, 19.95], [-10.5, 0.79, 19.95], [-9.03, -1.9, 19.95], [-1.33, 0.79, 19.95], [-5.96, 1.72, 21.1], [-9.14, -3.65, 21.1], [-7.56, -0.96, 21.1], [-4.38, 4.41, 21.1], [-4.3, -0.95, 21.11], [-8.94, 1.55, 21.11], [-10.42, -0.95, 21.11], [-2.82, 1.55, 21.11], [-5.91, -1.94, 21.72], [-2.73, 3.43, 21.72], [-2.92, -0.08, 22.41], [-9.04, -0.08, 22.41], [-6.05, 1.77, 23.1], [-9.23, -3.59, 23.1], [-7.66, 0.79, 23.71], [-3.02, -1.71, 23.71], [-1.54, 0.79, 23.71], [-9.14, -1.71, 23.71], [-4.4, 0.8, 23.72], [-10.52, 0.8, 23.72], [-6.0, -1.88, 23.72], [-2.82, 3.48, 23.72], [-4.4, 4.42, 24.87], [-2.93, 1.73, 24.87], [-4.52, -0.95, 24.87], [-7.58, -0.95, 24.87], [-9.04, 1.73, 24.87], [-10.63, -0.95, 24.87], [-3.03, -0.02, 26.02], [-9.15, -0.02, 26.02], [-7.57, 2.67, 26.03], [-10.75, -2.69, 26.03], [-4.32, 2.68, 26.03], [-6.01, -0.18, 26.03], [-7.49, -2.69, 26.03], [-12.13, -0.18, 26.03], [-5.91, 1.69, 26.63], [-9.09, -3.67, 26.65], [-2.96, 3.58, 27.34], [-6.14, -1.81, 27.33], [-3.11, 0.03, 28.0], [-9.24, 0.03, 28.02], [-4.71, -0.93, 28.64], [-3.04, 1.9, 28.61], [-10.84, -0.95, 28.6], [-6.2, -3.45, 28.61], [-4.41, 4.43, 28.69], [-7.59, -0.95, 28.63], [-5.97, 1.73, 28.66], [-9.16, -3.65, 28.65], [-10.72, -2.71, 29.66], [-12.17, -0.02, 29.87], [-4.49, 2.67, 29.82], [-7.55, 2.66, 29.67], [-6.13, -0.01, 29.8], [-7.69, -2.7, 29.83], [-2.98, 3.56, 30.91], [-6.18, -1.76, 30.88], [-4.55, 0.86, 30.95], [-7.76, -4.43, 30.93], [-1.38, 0.95, 30.91], [-6.02, 3.34, 30.99], [-7.49, 0.96, 30.95], [-9.21, -1.89, 30.89], [-2.85, -0.17, 31.15], [-9.09, -0.04, 31.32], [-4.79, 1.11, 32.81], [-4.65, 1.05, 52.54], [-8.2, 0.97, 51.8], [-6.07, -1.16, 52.14], [-5.8, 3.38, 51.94], [-7.7, -0.77, 51.36], [-4.65, 0.81, 50.15], [-4.8, -2.43, 49.96], [-7.44, -1.04, 49.55], [-4.63, 0.96, 48.32], [-4.66, -0.8, 47.75], [-6.14, 1.86, 47.74], [-6.27, -3.54, 47.75], [-7.73, -0.82, 47.03], [-4.71, -2.61, 45.7], [-7.8, -2.63, 44.99], [-9.25, 0.08, 44.99], [-6.18, 0.1, 44.99], [-4.64, 0.97, 44.4], [-4.73, -2.6, 43.16], [-7.73, -0.82, 42.86], [-7.8, -4.41, 42.57], [-4.71, -2.61, 41.33], [-7.68, 0.99, 40.74], [-6.22, -1.72, 40.73], [-9.29, -1.75, 40.74], [-7.81, -4.4, 40.02], [-7.73, -0.82, 38.7], [-4.7, -0.84, 37.98], [-6.15, 1.86, 37.99], [-6.26, -3.48, 37.98], [-4.72, -2.61, 37.38], [-8.02, -0.45, 36.15], [-10.61, 0.82, 35.8], [-4.77, -2.53, 35.55], [-7.66, -0.76, 34.38], [-7.62, -2.54, 34.03], [-9.08, -0.02, 33.44], [-6.07, 0.09, 33.84], [-4.94, -2.69, 32.95], [-7.83, -4.31, 52.54], [-2.08, 0.97, 51.8], [-2.89, 4.2, 52.14], [-8.97, -1.98, 51.94], [-1.58, -0.77, 51.36], [-10.77, 0.81, 50.15], [-1.62, 2.94, 49.96], [-4.26, 4.33, 49.55], [-7.81, -4.4, 48.32], [-10.77, -0.8, 47.75], [-9.32, -3.5, 47.74], [-3.09, 1.83, 47.75], [-1.61, -0.82, 47.03], [-1.54, 2.76, 45.7], [-4.62, 2.74, 44.99], [-3.13, 0.08, 44.99], [-0.06, 0.1, 44.99], [-7.82, -4.39, 44.4], [-1.56, 2.77, 43.16], [-1.62, -0.82, 42.86], [-4.62, 0.96, 42.57], [-1.53, 2.75, 41.33], [-1.56, 0.99, 40.74], [-3.04, 3.65, 40.73], [-3.17, -1.75, 40.74], [-4.63, 0.97, 40.02], [-1.62, -0.82, 38.7], [-10.82, -0.84, 37.98], [-9.33, -3.5, 37.99], [-3.08, 1.89, 37.98], [-1.53, 2.76, 37.39], [-2.1, -0.69, 36.11], [-4.51, 0.89, 36.02], [-1.6, 2.85, 35.56], [-1.73, -0.87, 34.32], [-4.55, 2.67, 33.88], [-3.14, 0.01, 33.39], [-0.21, 0.06, 34.01], [-10.48, -2.78, 32.95]], "relaxed_positions_A": [[-8.64, -0.34, 7.94], [-8.95, -3.84, 8.77], [-5.72, 1.66, 8.75], [-1.22, 0.62, 9.0], [-8.89, -1.94, 8.86], [-7.39, 0.72, 8.82], [-5.74, 3.48, 8.94], [-10.18, 0.59, 8.83], [-4.17, 0.65, 8.96], [-2.55, 3.33, 9.03], [-5.85, -1.99, 9.09], [-7.27, -1.12, 10.28], [-8.78, 1.63, 10.11], [-10.42, -1.15, 10.13], [-4.16, 4.21, 9.92], [-2.67, 1.54, 10.04], [-4.25, -1.08, 10.03], [-8.86, -0.19, 11.17], [-2.79, -0.18, 11.24], [-10.46, -2.86, 11.28], [-7.3, 2.49, 11.27], [-7.28, -2.9, 11.3], [-11.84, -0.32, 11.29], [-4.04, 2.52, 11.25], [-5.73, -0.32, 11.31], [-8.88, -3.86, 11.92], [-5.61, 1.56, 11.89], [-5.78, -1.98, 12.57], [-2.7, 3.38, 12.53], [-8.97, -0.12, 13.26], [-2.85, -0.12, 13.26], [-10.57, -1.11, 13.87], [-8.87, 1.76, 13.87], [-4.45, -1.11, 13.87], [-2.76, 1.76, 13.87], [-7.32, -1.1, 13.87], [-4.14, 4.26, 13.87], [-8.91, -3.78, 13.88], [-5.74, 1.59, 13.88], [-7.31, 2.52, 15.03], [-5.84, -0.16, 15.03], [-7.43, -2.85, 15.03], [-10.49, -2.85, 15.03], [-11.96, -0.16, 15.03], [-4.25, 2.52, 15.03], [-5.95, -1.91, 16.17], [-2.77, 3.45, 16.17], [-10.48, 0.78, 16.18], [-4.37, 0.78, 16.18], [-7.23, 0.78, 16.18], [-8.93, -2.08, 16.18], [-1.11, 0.78, 16.18], [-5.75, 3.28, 16.18], [-8.84, -0.2, 16.79], [-2.72, -0.2, 16.79], [-5.85, 1.65, 17.49], [-9.03, -3.71, 17.49], [-6.04, -1.86, 18.18], [-2.86, 3.51, 18.18], [-7.64, -2.84, 18.79], [-5.95, 0.02, 18.79], [-4.47, 2.52, 18.79], [-12.06, 0.02, 18.79], [-7.33, 2.53, 18.79], [-10.51, -2.84, 18.79], [-8.93, -0.15, 18.8], [-2.81, -0.15, 18.8], [-4.38, 0.79, 19.95], [-5.85, 3.47, 19.95], [-7.44, 0.79, 19.95], [-10.5, 0.79, 19.95], [-9.03, -1.9, 19.95], [-1.33, 0.79, 19.95], [-5.96, 1.72, 21.1], [-9.14, -3.65, 21.1], [-7.56, -0.96, 21.1], [-4.38, 4.41, 21.1], [-4.3, -0.95, 21.11], [-8.94, 1.55, 21.11], [-10.42, -0.95, 21.11], [-2.82, 1.55, 21.11], [-5.91, -1.94, 21.72], [-2.73, 3.43, 21.72], [-2.92, -0.08, 22.41], [-9.04, -0.08, 22.41], [-6.05, 1.77, 23.1], [-9.23, -3.59, 23.1], [-7.66, 0.79, 23.71], [-3.02, -1.71, 23.71], [-1.54, 0.79, 23.71], [-9.14, -1.71, 23.71], [-4.4, 0.8, 23.72], [-10.52, 0.8, 23.72], [-6.0, -1.88, 23.72], [-2.82, 3.48, 23.72], [-4.4, 4.42, 24.87], [-2.93, 1.73, 24.87], [-4.52, -0.95, 24.87], [-7.58, -0.95, 24.87], [-9.04, 1.73, 24.87], [-10.63, -0.95, 24.87], [-3.03, -0.02, 26.02], [-9.15, -0.02, 26.02], [-7.57, 2.67, 26.03], [-10.75, -2.69, 26.03], [-4.32, 2.68, 26.03], [-6.01, -0.18, 26.03], [-7.49, -2.69, 26.03], [-12.13, -0.18, 26.03], [-5.92, 1.69, 26.64], [-9.1, -3.67, 26.65], [-2.96, 3.58, 27.34], [-6.14, -1.81, 27.33], [-3.1, 0.02, 28.0], [-9.24, 0.03, 28.01], [-4.71, -0.92, 28.64], [-3.04, 1.89, 28.61], [-10.84, -0.94, 28.6], [-6.21, -3.45, 28.61], [-4.41, 4.42, 28.69], [-7.59, -0.95, 28.63], [-5.97, 1.73, 28.67], [-9.16, -3.65, 28.66], [-10.72, -2.71, 29.65], [-12.17, -0.02, 29.87], [-4.49, 2.67, 29.82], [-7.55, 2.66, 29.67], [-6.14, -0.01, 29.8], [-7.69, -2.71, 29.83], [-2.98, 3.55, 30.91], [-6.18, -1.76, 30.88], [-4.55, 0.86, 30.95], [-7.77, -4.43, 30.93], [-1.38, 0.95, 30.91], [-6.02, 3.34, 30.99], [-7.49, 0.96, 30.95], [-9.21, -1.89, 30.89], [-2.85, -0.17, 31.14], [-9.09, -0.04, 31.32], [-4.78, 1.11, 32.81], [-4.65, 1.06, 52.54], [-8.2, 0.97, 51.8], [-6.08, -1.16, 52.14], [-5.8, 3.39, 51.94], [-7.7, -0.76, 51.36], [-4.66, 0.81, 50.15], [-4.81, -2.43, 49.96], [-7.44, -1.03, 49.55], [-4.64, 0.96, 48.32], [-4.66, -0.8, 47.74], [-6.14, 1.87, 47.74], [-6.27, -3.53, 47.74], [-7.73, -0.82, 47.03], [-4.72, -2.61, 45.7], [-7.8, -2.63, 44.99], [-9.25, 0.08, 44.99], [-6.18, 0.1, 44.99], [-4.64, 0.97, 44.4], [-4.74, -2.59, 43.16], [-7.74, -0.82, 42.86], [-7.8, -4.4, 42.57], [-4.71, -2.61, 41.33], [-7.68, 0.99, 40.74], [-6.22, -1.71, 40.73], [-9.29, -1.74, 40.74], [-7.81, -4.4, 40.02], [-7.74, -0.82, 38.7], [-4.71, -0.84, 37.98], [-6.15, 1.87, 37.99], [-6.26, -3.47, 37.98], [-4.73, -2.61, 37.37], [-8.0, -0.44, 36.15], [-10.61, 0.83, 35.79], [-4.79, -2.53, 35.56], [-7.66, -0.75, 34.37], [-7.63, -2.54, 34.02], [-9.08, -0.0, 33.44], [-6.05, 0.07, 33.84], [-4.93, -2.68, 32.94], [-7.83, -4.31, 52.54], [-2.09, 0.97, 51.8], [-2.9, 4.21, 52.14], [-8.98, -1.98, 51.94], [-1.59, -0.76, 51.36], [-10.77, 0.81, 50.15], [-1.63, 2.94, 49.96], [-4.27, 4.33, 49.55], [-7.82, -4.4, 48.32], [-10.78, -0.8, 47.74], [-9.32, -3.5, 47.74], [-3.09, 1.83, 47.74], [-1.62, -0.82, 47.03], [-1.54, 2.76, 45.7], [-4.63, 2.74, 44.99], [-3.13, 0.08, 44.99], [-0.06, 0.1, 44.99], [-7.82, -4.39, 44.4], [-1.56, 2.77, 43.16], [-1.62, -0.82, 42.86], [-4.62, 0.96, 42.57], [-1.53, 2.76, 41.33], [-1.56, 0.99, 40.74], [-3.04, 3.65, 40.73], [-3.17, -1.74, 40.74], [-4.64, 0.97, 40.02], [-1.62, -0.82, 38.7], [-10.82, -0.84, 37.98], [-9.33, -3.5, 37.99], [-3.08, 1.89, 37.98], [-1.54, 2.77, 37.38], [-2.12, -0.69, 36.11], [-4.52, 0.89, 36.02], [-1.6, 2.86, 35.57], [-1.73, -0.87, 34.32], [-4.57, 2.67, 33.89], [-3.12, 0.01, 33.38], [-0.21, 0.06, 34.02], [-10.46, -2.79, 32.95]], "largest_force_eV_per_A": 0.039}, "notes_on_the_results": {"warnings": ["Zn₂SnO₄'s bare levels, and so the dipole, are those of its partly filled plane, and may be far from a real surface's. So may the line-up, where the crystals hardly bond.", "The joined cell has rearranged, moving an atom of Zn in Zn₂SnO₄ by 1.6 Å, and another search could end elsewhere.", "The crystals have begun to react or mix, and the values include that. These atoms have lost at least half of their shortest bonds to their own crystal, and are bonded to the other: 1 Zn of Zn₂SnO₄ (from O to O)."]}, "run_times": ["structure search with the learned potential PET-MAD and D3 (218 atoms): 534 s on 16 vCPUs (Intel Xeon).", "r²SCAN+rVV10 potentials and edges of a bulk crystal in our DFT code, 2 runs (13 to 14 atoms): 6 to 10 s each on 16 vCPUs (AMD EPYC).", "HSE06 band edges of a bulk crystal in our DFT code, 2 runs (13 to 14 atoms): 11 to 15 s each on 16 vCPUs (AMD EPYC).", "r²SCAN+rVV10 relaxation of a slab in our DFT code, 3 runs (78 to 218 atoms): 56 to 414 s each on 16 vCPUs (AMD EPYC).", "r²SCAN+rVV10 single point of a slab in our DFT code, 3 runs (78 to 218 atoms): 29 to 208 s each on 16 vCPUs (AMD EPYC)."]}